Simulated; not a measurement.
{"reaction": "IrF6 + Al(CH3)2Cl → IrClF5 + Al(CH3)2F", "what": "Exchange of ligands in the gas: F on Ir changes places with Cl on the Al of Al(CH3)2Cl.", "about": "One reaction of two uncharged molecules in the gas. The first is a precursor for atomic layer or chemical vapour deposition, a fragment of one or the product of its earlier exchanges, and the other a co-reactant, etchant, by-product or radical that it may meet. Such reactions run where doses overlap, and are only analogues of those on a surface. The reaction was listed by rule, so the same pair may react faster in another way, and its molecules may never have been made. Each is taken as a monomer, though some, such as BH3 and many of Al's, dimerise. Formulas show which atoms are joined, and no multiple bonds.", "method": {"program": "PySCF 2.15.1, in Gaussian basis sets with density fitting. Elements beyond Kr have scalar-relativistic core potentials, and lighter ones no relativity.", "search": "The learned potential OrbMol-v2 searched each molecule's shapes, conformers and spins. It sought the path from random guesses with the bonds half made, and by drawing the free molecules together, and followed each saddle down on both sides. Isomers of one complex are taken to interconvert freely.", "structures": "The lowest few forms of each molecule and the lowest path's saddles were relaxed in ωB97X-D3(BJ), in def2-TZVP with def2-SVP on C and H. So were that path's intermediates, and the reactants' complex and the deepest one where the potential binds them by over 34 kJ/mol, in one whole spin. That functional also gave the harmonic vibrations (by finite differences), the dipoles, the Mayer bond orders and the Hirshfeld charges, whose free atoms are spherical, spin-restricted Hartree–Fock ones.", "energies": "Single points on those structures in def2-TZVPD, with no counterpoise correction. ωB97M-V is the main method, and each molecule has the spin that is lowest in it. Open shells are unrestricted, and so is a singlet saddle, pair's complex or molecule with a partly filled d shell, where ωB97X-D3(BJ) finds that lower. Those states were tested for stability only in that functional, from which the others start. The d⁰ molecules of Cr, Ru and Os were tested too, unless a doubt says otherwise, but are taken as open shells only where all four functionals prefer that by 8 kJ/mol or more, since exact exchange favours it. Other singlet molecules are restricted and untested. r²SCAN has no exact exchange, and usually puts barriers too low. Spin–orbit coupling is left out, but for the levels of free O, OH and halogen atoms, which are from separate first-order PBE0 runs in our DFT code.", "CCSD(T)": "On restricted Hartree–Fock orbitals with a frozen core, in def2-TZVPP, plus MP2's change on going to def2-QZVPP. It isn't extrapolated to a complete basis. Transition metals' outer s and p shells, and the d shells of Ga to Br and In to I, are correlated in these valence bases with no counterpoise correction, which overbinds their saddles and complexes (by up to 26 kJ/mol, or 39%, in a few tests in MP2).", "thermal_terms": "Ideal gases at 1 bar, of rigid rotors with unscaled harmonic vibrations, each in one conformer. The entropy of modes under about 100 cm⁻¹ is damped by Grimme's formula. All the methods share these terms.", "rates": "Transition-state theory from the free reactants over each saddle, with Eckart's tunnelling. That is in series with their meeting, as hard spheres 5 Å across, and with the products' parting, by detailed balance with such a meeting (or for a single product, with its falling apart at kT/h). They're forward rates, in the limit of high pressure, with any complex in a steady state. An error of 10 kJ/mol changes one eightfold at 300 °C. The shared entropies' error can be tenfold too, and isn't in the spread."}, "known_errors": ["Against measurements on small molecules, ωB97M-V missed three of our five marks. Its reaction enthalpies are off by 7 kJ/mol on average (8%) in 27 cases with no transition metal, which passed, and by 20 (24%) in 14 with one, which missed. Its 16 rates of abstraction are off threefold on average, which passed. Its 12 other rates are off twentyfold, and their changes between like cases by 106%, which missed. The worst are its only two of transition metals: Ti(NMe2)4 with NH3 is ten million times too slow, for no known reason, and Fe(CO)4 with H2, which changes spin, 20,000 times too fast. Its 20 activation energies are off by 7 kJ/mol (42%), which missed. In that order CCSD(T), which lacks that Ti case, is off by 6%, 16%, elevenfold, eightfold and 21%. Four more cases have no calculated rate. Nearly all the rates are of silanes and germanes, and none is of Mo, W, Ru, Rh or Ir, nor of an exchange between centres, a silylation, an addition to an oxo or a transfer of O.", "In 47 random cases with a rate, most of them small, a separate search from other random starts gave one over ten times higher in 1 (2%), by 300,000 times, and over ten times lower in 2.", "DFT refines only the potential's lowest saddle for a stage, unless that fails. "], "molecules": {"IrF6": {"spin": "quartet", "reacting_bonds": ["Ir–F 1.83 Å, order 0.96"], "charges_e": ["Ir +0.87"], "dipole_D": 0.0, "symmetry_number": 24}, "Al(CH3)2Cl": {"spin": "singlet", "reacting_bonds": ["Al–Cl 2.11 Å, order 1.14"], "charges_e": ["Al +0.58"], "dipole_D": 2.18, "symmetry_number": 2}, "IrClF5": {"spin": "quartet", "reacting_bonds": ["Ir–Cl 2.19 Å, order 1.17"], "charges_e": ["Ir +0.78"], "dipole_D": 1.96, "symmetry_number": 4}, "Al(CH3)2F": {"spin": "singlet", "reacting_bonds": ["Al–F 1.67 Å, order 1.06"], "charges_e": ["Al +0.65"], "dipole_D": 1.97, "symmetry_number": 2}}, "reaction_enthalpy_at_298_K_kJ_mol": {"ωB97M-V": -52.7, "PW6B95-D3(BJ)": -63.5, "PBE0-D3(BJ)": -57.4, "r²SCAN-D4": -56.1, "CCSD(T)": -65.1, "range": "12.4 kJ/mol, 21% of their mean size", "signs": "agree"}, "of_which_zero_point_kJ_mol": -1.3, "reaction_entropy_at_298_K_J_mol_K": 18.4, "ωB97M-V_reaction_free_energy_at_1_bar_kJ_mol": {"100 °C": -59.6, "200 °C": -61.4, "300 °C": -63.3, "400 °C": -65.2}, "paths": [{"whole_spin": "quartet", "tries": 240, "path": "The lowest found. A lower one may exist.", "stages": [{"saddle_between": "the reactants' complex and the products' complex, by descents in DFT", "imaginary_mode_cm-1": "150i", "enthalpy_over_the_free_reactants_at_298_K_kJ_mol": {"ωB97M-V": -93.1, "PW6B95-D3(BJ)": -85.8, "PBE0-D3(BJ)": -62.3, "r²SCAN-D4": -40.0, "range": "53.1 kJ/mol, 76% of their mean size", "signs": "agree"}, "of_which_zero_point_kJ_mol": -4.3, "entropy_at_298_K_J_mol_K": -138.2, "parting": ["Ir–F 2.68 Å, order 0.10", "Al–Cl 2.11 Å, order 1.08"], "forming": ["Ir–Cl 3.11 Å, order 0.19", "Al–F 1.68 Å, order 0.96"], "charge_on_the_first_reactants_atoms_e": -0.43, "spin_on_them": 2.01, "structure_Å": "Ir 0.00 0.00 0.00; F -2.25 -0.79 1.24; F 1.17 -1.42 -0.39; F -1.22 -0.68 -1.18; F 0.81 1.00 -1.30; F -1.12 1.48 0.41; F 1.16 0.64 1.28; Al -1.81 -1.21 2.80; C -1.39 0.92 3.62; H -1.44 1.33 2.60; H -0.41 0.73 4.06; H -2.23 1.11 4.30; C -3.02 -1.85 4.16; H -3.94 -1.26 4.19; H -3.28 -2.90 3.94; H -2.55 -1.82 5.16; Cl 0.17 -1.89 2.46"}], "lowest_complexes_found": [{"what": "the products' complex", "enthalpy_over_the_free_reactants_at_298_K_kJ_mol": {"ωB97M-V": -299.9, "PW6B95-D3(BJ)": -295.5, "PBE0-D3(BJ)": -267.6, "r²SCAN-D4": -246.0, "range": "53.9 kJ/mol, 19% of their mean size", "signs": "agree"}, "entropy_at_298_K_J_mol_K": -136.9, "parting": ["Ir–F 3.87 Å, order 0.00", "Al–Cl 3.69 Å, order 0.00"], "forming": ["Ir–Cl 2.18 Å, order 1.22", "Al–F 1.66 Å, order 1.11"], "other_bonds_between_the_two": ["F–Al 1.88 Å, order 0.54", "F–Al 1.84 Å, order 0.58", "F–Cl 4.02 Å, order 0.13"], "charge_on_the_first_reactants_atoms_e": -0.49, "spin_on_them": 1.7}, {"what": "the reactants' complex", "enthalpy_over_the_free_reactants_at_298_K_kJ_mol": {"ωB97M-V": -195.9, "PW6B95-D3(BJ)": -185.0, "PBE0-D3(BJ)": -165.1, "r²SCAN-D4": -137.4, "range": "58.5 kJ/mol, 34% of their mean size", "signs": "agree"}, "entropy_at_298_K_J_mol_K": -128.0, "parting": ["Ir–F 2.06 Å, order 0.32", "Al–Cl 2.09 Å, order 1.23"], "forming": ["Ir–Cl 5.10 Å, order 0.00", "Al–F 1.76 Å, order 0.70"], "charge_on_the_first_reactants_atoms_e": -0.4, "spin_on_them": 2.01}]}], "rates": {"°C": [100, 200, 300, 400], "log10_rate_constant_cm3_per_molecule_and_s": {"ωB97M-V": [-9.6, -9.5, -9.5, -9.5], "PW6B95-D3(BJ)": [-9.6, -9.5, -9.5, -9.5], "PBE0-D3(BJ)": [-9.6, -9.5, -9.5, -9.5], "r²SCAN-D4": [-9.6, -9.7, -10.0, -10.3], "range": [0.0, 0.2, 0.5, 0.8]}, "ωB97M-V_log10_chance_per_collision": [0.0, 0.0, 0.0, 0.0], "ωB97M-V_limited_at_300_°C_by": "the reactants' meeting, so this is only a ceiling, and the need to line up can make the real rate far lower", "ωB97M-V_tunnelling_factor_at_the_highest_saddle": [1.0, 1.0, 1.0, 1.0]}, "doubts": ["An open 5d shell has strong spin–orbit coupling, which is left out, and can move these energies by tens of kJ/mol.", "Some of these results are doubtful; see the notes after them."], "notes_on_the_results": {"doubts": ["Its highest saddle lies below the free reactants in electronic energy, where transition-state theory overstates the rate. No barrier was sought on the way into the complex before it.", "At 100 °C and 1 bar a complex's free energy in ωB97M-V is 189 kJ/mol under both the free reactants' and the products'. So once collisions have cooled it the pair can be held there, and the products may come far more slowly than this rate, which counts only free reactants."]}, "run_times": ["search over shapes, conformers and spins, with the learned potential OrbMol-v2, 4 runs (7 to 10 atoms): 19 to 34 s each on 4 vCPUs (AMD EPYC, Intel Xeon).", "ωB97X-D3(BJ) relaxations and vibrations, and single points in four functionals, in PySCF, 2 runs (7 atoms): 3,245 to 5,541 s each on 16 vCPUs (AMD EPYC).", "ωB97X-D3(BJ) relaxations and vibrations, and single points in four functionals, in PySCF, 2 runs (10 atoms): 127 to 141 s each on 4 vCPUs (AMD EPYC).", "search for a reaction's path, with the learned potential OrbMol-v2, 2 runs (17 atoms): 581 to 621 s each on 16 vCPUs (AMD EPYC, Intel Xeon).", "ωB97X-D3(BJ) saddle search and vibrations, and single points in four functionals, in PySCF (17 atoms): 8,035 s on 16 vCPUs (Intel Xeon).", "ωB97X-D3(BJ) relaxation of a complex, its vibrations, and single points in four functionals, in PySCF, 2 runs (17 atoms): 3,930 to 4,956 s each on 16 vCPUs (AMD EPYC).", "CCSD(T) in a triple-zeta basis, and MP2 in that and a quadruple-zeta one, in PySCF, 2 runs (7 atoms): 3,029 to 5,488 s each on 16 vCPUs (AMD EPYC).", "CCSD(T) in a triple-zeta basis, and MP2 in that and a quadruple-zeta one, in PySCF, 2 runs (10 atoms): 167 to 176 s each on 8 vCPUs (AMD EPYC)."]}